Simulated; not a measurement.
{"material": "P-43m Cu₃VSe₄(110) on Fm-3m CeO₂(110)", "family": "junctions of semiconductors and insulators", "design": {"substrate": "CeO2", "film": "Cu3VSe4", "fit": 1}, "method": "One abrupt interface between two stoichiometric slabs in vacuum, at 0 K, with the film strained to the substrate. Indices are on the axes of each space group's standard setting. Each crystal was relaxed beforehand in r²SCAN+rVV10 in VASP. The learned potential PET-MAD ranked its faces and endings, and with D3 chose the arrangement, and but for magnetic metals and some other magnets set the film's thinning and inner displacements and each slab's far face, which DFT holds as they are. r²SCAN+rVV10 in our DFT code (PAW, 480 eV, dipole correction) relaxed up to 6 Å on each side of the interface, and the same atoms of each slab alone, for up to three pairs of endings. The values are those of the pair with the highest work of separation less the cost of its two cuts, which is the potential's less what the bare slabs gain in DFT. That pair's bare film is then compared, by its shape, with a table, made once beforehand, of the substrates that this library's calculations relaxed for the same cut of its face. Here the most like of them lies clearly above the lowest in a cell that tiles this one, of those with no more paired anions. So the film is also started from that lowest slab, strained to fit, and relaxed and run in the same way as the search's. It ends 0.16 J/m² lower, so the work of separation, the film's bare levels and the dipole are that film's. The field that carries the film's band edges to the interface in the joined cell is still fitted with the search's own film. Band edges are those of the unstrained bulk crystals in HSE06, plus any spin–orbit shift, lined up by the atoms' potentials in each slab's middle, and followed to the interface along any field there. The spin–orbit shifts of CeO₂ and Cu₃VSe₄ are from r²SCAN in VASP.", "check_against_measurements": {"summary": "The valence offsets were compared with published measurements on 103 pairs, whatever face was measured, and the conduction offsets on 40, many of them derived from measured gaps. They were 0.91 and 0.93 eV off (root mean square). Half of the valence offsets were within 0.38 eV, but 19 missed by over 1 eV, and the worst by 3.9 eV. Sorted afterwards, those with a face that is said to be made neutral by a partly filled plane, or with a warning of a field, did no better than predicting no change, and those with a gap of over 6 eV were about 1.2 eV off. The work and the dipole are unchecked. About a fifth of the library was added after this comparison: most of its magnets, ordered alloys and semimetals, every crystal of over 24 atoms, and those with Pr, Nd or a noble gas.", "properties": {"valence offset": {"bar": "missed, with a mean error in a change of 0.92 eV, against a bar of 0.35 and 1.76 for predicting no change", "least_change_taken_as_resolved": "0.95 eV"}, "conduction offset": {"bar": "missed, with a mean error in a change of 0.70 eV, against a bar of 0.35 and 1.42 for predicting no change", "least_change_taken_as_resolved": "0.95 eV"}}}, "known_limit": "Our DFT code often warns that a k-mesh, which is shifted off Γ, lacks the crystal's symmetry. For 107 bulk crystals with that warning, the HSE06 gaps were within 0.1 eV of VASP's. Its effect on the slabs is untested.", "warnings": ["Nothing tests how far the two crystals would react in time, or whether this interface could be grown. Other faces, endings or oxygen contents can give very different values."], "caution": "Some of these results are doubtful; see the notes after them.", "substrate": {"formula": "CeO2", "space_group": "Fm-3m", "lattice_lengths_A": [5.422, 5.422, 5.422], "face": "(110)", "cells_in_the_ending": 1, "outer_planes_before_relaxing": "CeO₂, CeO₂ at 1.9 Å", "on_the_relaxed_bare_face": "each element's outermost atom lies at a depth of 0.0 Å for O and 0.1 Å for Ce", "hse06_gap_eV": 3.48, "r2scan_rvv10_gap_without_spin_orbit_coupling_eV": 2.23, "spin_orbit_coupling_included": true, "bare_ionisation_energy_eV": 6.05, "bare_electron_affinity_eV": 2.57}, "film": {"formula": "Cu3VSe4", "space_group": "P-43m", "lattice_lengths_A": [5.546, 5.546, 5.546], "face": "(110)", "cells_in_the_ending": 1, "outer_planes_before_relaxing": "CuSe, CuVSe₂ at 2.0 Å (the cut goes through a plane of Cu₂Se₂, and leaves it partly filled, with CuSe)", "on_the_relaxed_bare_face": "each element's outermost atom lies at a depth of 0.0 Å for Se, 1.8 Å for V and 1.8 Å for Cu", "note": "The lattice lengths are the unstrained crystal's, and the bare levels the strained film's.", "hse06_gap_eV": 1.7, "r2scan_rvv10_gap_without_spin_orbit_coupling_eV": 0.99, "spin_orbit_coupling_included": true, "bare_ionisation_energy_eV": 6.68, "bare_electron_affinity_eV": 4.99}, "fit": "1 cell of Cu₃VSe₄(110) on 2 of CeO₂(110), with [001] along [001], in 41.6 Å² and 108 atoms; the film is strained by −2.2% and −2.2% in the plane and +1.9% along its normal", "values": {"valence_offset_eV": 2.12, "conduction_offset_eV": 0.34, "work_of_separation_J_per_m2": 0.74, "shortest_distance_across_A": 2.0, "interface_dipole_eV": 2.75, "alignment": "staggered (type II), with the lower conduction edge in CeO₂ and the higher valence edge in Cu₃VSe₄"}, "standard_errors": {}, "definitions": {"valence_offset_eV": "The film's valence edge less the substrate's.", "conduction_offset_eV": "The film's conduction edge less the substrate's.", "work_of_separation_J_per_m2": "The energy to part the interface into two relaxed slabs, with the film still strained.", "shortest_distance_across_A": "The shortest distance between an atom of the substrate and one of the film.", "interface_dipole_eV": "How far joining raises the film's levels against the substrate's, from where a common vacuum level puts them."}, "search": ["the learned potential PET-MAD, with D3's dispersion, relaxed 32 placings, and has a work of separation of 1.04 J/m² for this one, against its own bare slabs", "CeO₂ ends, before relaxing and in one cell of its face, in CeO₂, CeO₂ at 1.9 Å", "Cu₃VSe₄ ends, before relaxing and in one cell of its face, in CuSe, CuVSe₂ at 2.0 Å (the cut goes through a plane of Cu₂Se₂, and leaves it partly filled, with CuSe)"], "other_endings": [], "bonding": "shortest distance across 2.00 Å (Cu–O, the film's atom first); contacts within 1.17 times their covalent radii and 0.7 Å of both atoms' shortest: Cu–O 4.8 per nm² at 2.00–2.02 Å, Se–Ce 2.4 per nm² at 3.08 Å", "structure": {"cell_A": [[0.0, 5.422, 0.0], [-7.668, 0.0, 0.0], [0.0, 0.0, 56.0]], "symbols": "Ce O O Ce O O Ce O O Ce O O Ce O O Ce O O Ce O O Ce O O Ce O O Ce O O Ce O O Ce O O Ce O O Ce O O Ce O O Ce O O Ce O O Ce O O Ce O O Ce O O Cu Se Cu V Se Se Se Cu Cu Se Cu V Se Se Se Cu Cu Se Cu V Se Se Se Cu Cu Se Cu V Se Se Se Cu Cu Se Cu V Se Se Se Cu Cu Se Cu V Se Se Se Cu", "substrate_atoms": 60, "positions_from_the_learned_potential_A": [[-1.92, 2.71, 6.77], [-3.84, 3.99, 6.64], [-7.67, 1.42, 6.64], [-3.83, 5.42, 8.4], [-1.91, 1.36, 8.51], [-1.92, 4.06, 8.51], [-1.92, 2.71, 10.47], [-3.84, 4.06, 10.43], [-3.83, 1.35, 10.43], [-0.0, 0.0, 12.34], [-1.92, 1.36, 12.34], [-1.92, 4.07, 12.34], [-1.92, 2.71, 14.26], [-0.0, 4.07, 14.26], [-3.83, 1.36, 14.26], [-3.83, 0.0, 16.17], [-1.92, 1.36, 16.17], [-1.92, 4.07, 16.17], [-1.92, 2.71, 18.09], [-3.83, 4.07, 18.09], [-0.0, 1.36, 18.09], [-3.82, 5.42, 19.98], [-1.91, 1.34, 20.02], [-1.95, 4.05, 19.99], [-1.89, 2.68, 21.97], [-3.74, 4.11, 22.03], [-3.88, 1.39, 21.89], [-4.0, 0.08, 23.71], [-1.98, 1.12, 23.76], [-1.49, 3.81, 24.04], [-5.75, 2.71, 6.77], [-0.01, 3.99, 6.64], [-3.83, 1.42, 6.64], [-7.67, 5.42, 8.4], [-5.75, 1.36, 8.51], [-5.75, 4.06, 8.51], [-5.75, 2.71, 10.47], [-0.0, 4.06, 10.43], [-7.67, 1.35, 10.43], [-3.83, 0.0, 12.34], [-5.75, 1.36, 12.34], [-5.75, 4.07, 12.34], [-5.75, 2.71, 14.26], [-3.83, 4.07, 14.26], [0.0, 1.36, 14.26], [0.0, 0.0, 16.17], [-5.75, 1.36, 16.17], [-5.75, 4.07, 16.17], [-5.75, 2.71, 18.09], [0.0, 4.07, 18.09], [-3.83, 1.36, 18.09], [-0.0, 0.0, 19.97], [-5.77, 1.35, 19.99], [-5.71, 4.07, 20.03], [-5.77, 2.72, 21.96], [-0.04, 4.08, 21.84], [-7.66, 1.36, 21.94], [-7.66, 5.35, 23.72], [-5.75, 1.29, 23.81], [-5.85, 4.14, 23.7], [-5.23, 2.27, 48.86], [-7.24, 3.22, 49.36], [-7.24, 4.63, 47.45], [-7.26, 1.91, 47.4], [-5.25, 0.56, 47.34], [-1.48, 0.63, 47.46], [-7.27, 3.28, 45.49], [-1.5, 1.85, 45.42], [-5.33, 1.91, 45.38], [-3.4, 3.28, 45.32], [-3.4, 4.65, 43.4], [-3.4, 1.94, 43.4], [-1.48, 0.6, 43.4], [-5.33, 0.59, 43.4], [-3.39, 3.28, 41.46], [-5.31, 1.89, 41.4], [-1.48, 1.89, 41.4], [-7.23, 3.28, 41.34], [-7.24, 4.65, 39.4], [-7.23, 1.94, 39.4], [-5.31, 0.6, 39.4], [-1.5, 0.59, 39.4], [-7.23, 3.28, 37.46], [-1.48, 1.89, 37.4], [-5.31, 1.89, 37.4], [-3.4, 3.28, 37.34], [-3.4, 4.65, 35.4], [-3.4, 1.94, 35.4], [-1.48, 0.6, 35.4], [-5.33, 0.59, 35.4], [-3.39, 3.28, 33.47], [-5.31, 1.89, 33.4], [-1.48, 1.89, 33.4], [-7.23, 3.28, 33.34], [-7.24, 4.65, 31.41], [-7.23, 1.94, 31.41], [-5.31, 0.6, 31.41], [-1.5, 0.59, 31.41], [-7.22, 3.28, 29.48], [-1.42, 1.83, 29.32], [-5.27, 1.95, 29.48], [-3.31, 3.28, 29.39], [-3.3, 4.69, 27.44], [-3.5, 1.95, 27.48], [-1.45, 0.8, 27.13], [-5.31, 0.56, 27.57], [-4.1, 3.22, 25.74], [-1.92, 2.4, 25.33]], "relaxed_positions_A": [[-1.92, 2.71, 6.77], [-3.84, 3.99, 6.64], [-7.67, 1.42, 6.64], [-3.83, 5.42, 8.4], [-1.91, 1.36, 8.51], [-1.92, 4.06, 8.51], [-1.92, 2.71, 10.47], [-3.84, 4.06, 10.43], [-3.83, 1.35, 10.43], [0.0, 0.0, 12.34], [-1.92, 1.36, 12.34], [-1.92, 4.07, 12.34], [-1.92, 2.71, 14.26], [0.0, 4.07, 14.26], [-3.83, 1.36, 14.26], [-3.83, 0.0, 16.17], [-1.92, 1.36, 16.17], [-1.92, 4.07, 16.17], [-1.92, 2.71, 18.09], [-3.83, 4.07, 18.09], [0.0, 1.36, 18.09], [-3.83, 5.42, 19.99], [-1.91, 1.35, 20.01], [-1.94, 4.06, 19.99], [-1.9, 2.7, 21.96], [-3.76, 4.09, 22.0], [-3.85, 1.36, 21.91], [-3.92, 0.03, 23.74], [-1.96, 1.19, 23.77], [-1.67, 3.94, 23.98], [-5.75, 2.71, 6.77], [-0.01, 3.99, 6.64], [-3.83, 1.42, 6.64], [-7.67, 5.42, 8.4], [-5.75, 1.36, 8.51], [-5.75, 4.06, 8.51], [-5.75, 2.71, 10.47], [-0.0, 4.06, 10.43], [-7.67, 1.35, 10.43], [-3.83, 0.0, 12.34], [-5.75, 1.36, 12.34], [-5.75, 4.07, 12.34], [-5.75, 2.71, 14.26], [-3.83, 4.07, 14.26], [0.0, 1.36, 14.26], [0.0, 0.0, 16.17], [-5.75, 1.36, 16.17], [-5.75, 4.07, 16.17], [-5.75, 2.71, 18.09], [0.0, 4.07, 18.09], [-3.83, 1.36, 18.09], [-0.0, -0.0, 19.98], [-5.76, 1.35, 20.0], [-5.72, 4.06, 20.03], [-5.76, 2.7, 21.98], [-0.05, 4.08, 21.87], [-7.67, 1.35, 21.93], [-7.65, 5.38, 23.73], [-5.74, 1.29, 23.81], [-5.83, 4.14, 23.69], [-5.25, 2.27, 48.94], [-7.26, 3.22, 49.44], [-7.26, 4.63, 47.53], [-7.29, 1.92, 47.47], [-5.28, 0.56, 47.42], [-1.5, 0.64, 47.54], [-7.29, 3.28, 45.57], [-1.52, 1.85, 45.5], [-5.35, 1.91, 45.46], [-3.42, 3.28, 45.4], [-3.43, 4.65, 43.47], [-3.42, 1.94, 43.48], [-1.5, 0.6, 43.47], [-5.35, 0.59, 43.47], [-3.42, 3.28, 41.54], [-5.34, 1.89, 41.48], [-1.5, 1.89, 41.48], [-7.25, 3.28, 41.41], [-7.26, 4.65, 39.48], [-7.26, 1.94, 39.48], [-5.33, 0.6, 39.48], [-1.52, 0.59, 39.48], [-7.25, 3.28, 37.54], [-1.5, 1.89, 37.48], [-5.33, 1.89, 37.48], [-3.42, 3.28, 37.42], [-3.43, 4.65, 35.48], [-3.42, 1.94, 35.48], [-1.5, 0.6, 35.48], [-5.35, 0.59, 35.48], [-3.42, 3.28, 33.55], [-5.34, 1.89, 33.48], [-1.5, 1.89, 33.48], [-7.25, 3.28, 33.42], [-7.26, 4.65, 31.48], [-7.26, 1.94, 31.49], [-5.33, 0.6, 31.48], [-1.52, 0.59, 31.48], [-7.24, 3.29, 29.55], [-1.45, 1.84, 29.4], [-5.28, 1.98, 29.59], [-3.32, 3.32, 29.49], [-3.34, 4.72, 27.52], [-3.53, 1.96, 27.59], [-1.49, 0.85, 27.16], [-5.34, 0.56, 27.71], [-4.22, 3.25, 25.86], [-2.09, 2.46, 25.3]], "largest_force_eV_per_A": 0.018}, "notes_on_the_results": {"warnings": ["Cu₃VSe₄'s bare levels, and so the dipole, are those of its partly filled plane, and may be far from a real surface's. So may the line-up, where the crystals hardly bond.", "Alone, the slab of Cu₃VSe₄ has rearranged, moving an atom of Cu by 3.8 Å. Its bare levels are that slab's, and the work is measured against it.", "The joined cell is the search's own, and wasn't started again from the lower bare film, so it may not be the lowest. A lower one would have a higher work, and could have another line-up and dipole.", "The comparison with measurements had each search's own bare slabs and joined cell, so it doesn't test a work that is found this way."]}, "run_times": ["structure search with the learned potential PET-MAD and D3 (108 atoms): 264 s on 16 vCPUs (AMD EPYC).", "r²SCAN+rVV10 potentials and edges of a bulk crystal in our DFT code (3 atoms): 14 s on 16 vCPUs (AMD EPYC).", "HSE06 band edges of a bulk crystal in our DFT code (3 atoms): 74 s on 16 vCPUs (AMD EPYC).", "r²SCAN+rVV10 potentials and edges of a bulk crystal in our DFT code (8 atoms): 6 s on 16 vCPUs (Intel Xeon).", "HSE06 band edges of a bulk crystal in our DFT code (8 atoms): 11 s on 16 vCPUs (Intel Xeon).", "r²SCAN+rVV10 relaxation of a slab in our DFT code, 4 runs (60 to 108 atoms): 239 to 8,639 s each on 16 vCPUs (AMD EPYC, Intel Xeon).", "r²SCAN+rVV10 single point of a slab in our DFT code, 2 runs (60 to 108 atoms): 131 to 6,544 s each on 16 vCPUs (AMD EPYC, Intel Xeon).", "r²SCAN+rVV10 relaxation of a slab in our DFT code (48 atoms): 79 s on 16 vCPUs (Intel Xeon).", "r²SCAN+rVV10 single point of a slab in our DFT code (48 atoms): 98 s on 16 vCPUs (Intel Xeon).", "r²SCAN+rVV10 relaxation of the film that starts from the table's slab in our DFT code (48 atoms): 206 s on 16 vCPUs (Intel Xeon).", "r²SCAN+rVV10 single point of the film that starts from the table's slab in our DFT code (48 atoms): 91 s on 16 vCPUs (Intel Xeon).", "HSE06 band edges of CeO₂, at listed points and over the zone, in our DFT code (3 atoms): 7 s on 16 vCPUs (AMD EPYC).", "HSE06 band edges of Cu₃VSe₄, at listed points and over the zone, in our DFT code (8 atoms): 19 s on 16 vCPUs (AMD EPYC)."]}